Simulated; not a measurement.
{"material": "I-42d AgInTe₂(110) on Pnma YF₃(111)", "family": "junctions of semiconductors and insulators", "design": {"substrate": "YF3", "film": "AgInTe2", "fit": 1}, "method": "One abrupt interface between two stoichiometric slabs in vacuum, at 0 K, with the film strained to the substrate. Indices are on the axes of each space group's standard setting. Each crystal was relaxed beforehand in r²SCAN+rVV10 in VASP. The learned potential PET-MAD ranked its faces and endings, and with D3 chose the arrangement, and but for magnetic metals and some other magnets set the film's thinning and inner displacements and each slab's far face, which DFT holds as they are. r²SCAN+rVV10 in our DFT code (PAW, 480 eV, dipole correction) relaxed up to 6 Å on each side of the interface, and the same atoms of each slab alone, for up to three pairs of endings. The values are those of the pair with the highest work of separation less the cost of its two cuts, which is the potential's less what the bare slabs gain in DFT. Band edges are those of the unstrained bulk crystals in HSE06, plus any spin–orbit shift from r²SCAN in VASP, lined up by the atoms' potentials in each slab's middle, and followed to the interface along any field there.", "check_against_measurements": {"summary": "The valence offsets were compared with published measurements on 103 pairs, whatever face was measured, and the conduction offsets on 40, many of them derived from measured gaps. They were 0.91 and 0.93 eV off (root mean square). Half of the valence offsets were within 0.38 eV, but 19 missed by over 1 eV, and the worst by 3.9 eV. Sorted afterwards, those with a face that is said to be made neutral by a partly filled plane, or with a warning of a field, did no better than predicting no change, and those with a gap of over 6 eV were about 1.2 eV off. The work and the dipole are unchecked. About a fifth of the library was added after this comparison: most of its magnets, ordered alloys and semimetals, every crystal of over 24 atoms, and those with Pr, Nd or a noble gas.", "properties": {"valence offset": {"bar": "missed, with a mean error in a change of 0.92 eV, against a bar of 0.35 and 1.76 for predicting no change", "least_change_taken_as_resolved": "0.95 eV"}, "conduction offset": {"bar": "missed, with a mean error in a change of 0.70 eV, against a bar of 0.35 and 1.42 for predicting no change", "least_change_taken_as_resolved": "0.95 eV"}}}, "known_limit": "Our DFT code often warns that a k-mesh, which is shifted off Γ, lacks the crystal's symmetry. For 107 bulk crystals with that warning, the HSE06 gaps were within 0.1 eV of VASP's. Its effect on the slabs is untested.", "warnings": ["Nothing tests how far the two crystals would react in time, or whether this interface could be grown. Other faces, endings or oxygen contents can give very different values."], "caution": "Some of these results are doubtful; see the notes after them.", "substrate": {"formula": "YF3", "space_group": "Pnma", "lattice_lengths_A": [6.37, 6.835, 4.34], "face": "(111)", "cells_in_the_ending": 1, "outer_planes_before_relaxing": "F, F₃ at 0.5 Å, YF₂ at 1.1 Å, Y at 1.4 Å (the cut goes through a plane of F₂, and leaves it partly filled, with F)", "on_the_relaxed_bare_face": "each element's outermost atom lies at a depth of 0.0 Å for F and 1.0 Å for Y", "hse06_gap_eV": 10.31, "r2scan_rvv10_gap_without_spin_orbit_coupling_eV": 8.72, "spin_orbit_coupling_included": true, "bare_ionisation_energy_eV": 10.42, "bare_electron_affinity_eV": 0.11}, "film": {"formula": "AgInTe2", "space_group": "I-42d", "lattice_lengths_A": [6.496, 6.496, 12.691], "face": "(110)", "cells_in_the_ending": 1, "outer_planes_before_relaxing": "AgInTe₂, AgInTe₂ at 2.3 Å", "on_the_relaxed_bare_face": "each element's outermost atom lies at a depth of 0.0 Å for Te, 1.1 Å for Ag and 1.2 Å for In", "note": "The lattice lengths are the unstrained crystal's, and the bare levels the strained film's.", "hse06_gap_eV": 0.8, "r2scan_rvv10_gap_without_spin_orbit_coupling_eV": 0.55, "spin_orbit_coupling_included": true, "bare_ionisation_energy_eV": 5.26, "bare_electron_affinity_eV": 4.46}, "fit": "1 cell of AgInTe₂(110) on 1 of YF₃(111), with [1-1-1] along [10-1], in 59.5 Å² and 136 atoms; the film is strained by +3.7% and −1.6% in the plane and −0.8% along its normal", "values": {"valence_offset_eV": 5.74, "conduction_offset_eV": -3.78, "work_of_separation_J_per_m2": 0.48, "shortest_distance_across_A": 2.22, "interface_dipole_eV": 0.57, "alignment": "straddling (type I), with the lower conduction edge in AgInTe₂ and the higher valence edge in AgInTe₂"}, "standard_errors": {}, "definitions": {"valence_offset_eV": "The film's valence edge less the substrate's.", "conduction_offset_eV": "The film's conduction edge less the substrate's.", "work_of_separation_J_per_m2": "The energy to part the interface into two relaxed slabs, with the film still strained.", "shortest_distance_across_A": "The shortest distance between an atom of the substrate and one of the film.", "interface_dipole_eV": "How far joining raises the film's levels against the substrate's, from where a common vacuum level puts them."}, "search": ["the learned potential PET-MAD, with D3's dispersion, relaxed 32 placings, and has a work of separation of 0.51 J/m² for this one", "YF₃ ends, before relaxing and in one cell of its face, in F, F₃ at 0.5 Å, YF₂ at 1.1 Å, Y at 1.4 Å (the cut goes through a plane of F₂, and leaves it partly filled, with F)", "AgInTe₂ ends, before relaxing and in one cell of its face, in AgInTe₂, AgInTe₂ at 2.3 Å"], "other_endings": [], "bonding": "shortest distance across 2.22 Å (In–F, the film's atom first); contacts within 1.17 times their covalent radii and 0.7 Å of both atoms' shortest: In–F 1.7 per nm² at 2.22 Å, Te–Y 5.0 per nm² at 3.20–3.52 Å", "structure": {"cell_A": [[7.708, 0.0, 0.0], [2.443, 7.719, 0.0], [0.0, 0.0, 56.0]], "symbols": "F F F F Y F F Y Y F F Y F F F F F F F F Y F F Y Y F F Y F F F F F F F F Y F F Y Y F F Y F F F F F F F F Y F F Y Y F F Y F F F F F F F F Y F F Y Y F F Y F F F F F F F F Y F F Y Y F F Y F F F F Te Ag In Te Te Ag In Te Te Ag In Te Te Ag In Te Te Ag In Te Te Ag In Te Te Ag In Te Te Ag In Te Te Ag In Te Te Ag In Te", "substrate_atoms": 96, "positions_from_the_learned_potential_A": [[3.55, 3.01, 7.3], [8.06, 5.27, 7.56], [5.99, 7.61, 7.87], [1.35, 1.55, 7.89], [1.57, 3.66, 8.34], [9.6, 7.42, 8.47], [3.41, 5.2, 8.37], [4.97, 3.54, 8.83], [4.04, 7.31, 8.98], [5.76, 5.55, 9.19], [7.2, 3.18, 9.12], [7.6, 6.91, 9.21], [5.39, 1.49, 9.58], [3.03, 2.95, 9.91], [8.95, 5.17, 9.98], [3.29, 0.2, 10.41], [0.93, 1.13, 10.5], [5.36, 3.68, 10.99], [3.67, 6.12, 11.01], [8.9, 7.48, 11.13], [6.76, 1.97, 11.48], [7.04, 5.76, 11.65], [8.6, 3.32, 11.69], [2.61, 1.8, 11.9], [9.2, 5.49, 12.22], [3.21, 3.95, 12.4], [4.8, 1.48, 12.51], [5.08, 5.28, 12.64], [5.33, 7.52, 12.96], [0.53, 1.19, 13.07], [6.51, 3.55, 13.17], [3.23, 6.2, 13.61], [8.61, 7.13, 13.7], [2.89, 2.06, 14.14], [8.87, 4.43, 14.25], [6.51, 5.81, 14.36], [4.32, 0.35, 14.67], [4.6, 4.14, 14.79], [6.17, 1.67, 14.89], [0.16, 0.14, 15.07], [6.79, 3.81, 15.42], [0.78, 2.27, 15.6], [4.8, 7.52, 15.7], [2.63, 3.6, 15.82], [2.89, 5.85, 16.13], [8.23, 7.24, 16.24], [4.06, 1.88, 16.35], [8.49, 4.54, 16.79], [6.17, 5.46, 16.88], [0.45, 0.4, 17.32], [6.43, 2.76, 17.42], [4.06, 4.14, 17.53], [4.32, 6.4, 17.84], [2.16, 2.48, 17.96], [3.72, 0.01, 18.07], [7.87, 6.19, 18.24], [4.35, 2.14, 18.6], [6.05, 0.61, 18.77], [2.35, 5.86, 18.88], [7.9, 1.93, 19.0], [8.15, 4.19, 19.31], [5.79, 5.57, 19.42], [1.62, 0.22, 19.52], [6.05, 2.87, 19.96], [3.72, 3.8, 20.05], [8.15, 6.45, 20.49], [3.98, 1.09, 20.6], [1.59, 2.48, 20.76], [1.88, 4.73, 21.01], [7.42, 0.79, 21.2], [3.73, 6.06, 21.27], [5.45, 4.52, 21.4], [1.9, 0.49, 21.78], [6.04, 6.67, 21.96], [7.64, 4.2, 22.08], [5.45, 0.27, 22.18], [5.72, 2.51, 22.48], [3.29, 3.88, 22.6], [9.29, 6.22, 22.75], [3.59, 1.18, 23.13], [1.24, 2.13, 23.42], [5.73, 4.84, 23.66], [3.9, 7.15, 23.75], [6.81, 0.79, 24.02], [7.04, 3.09, 24.28], [7.4, 6.83, 24.39], [8.9, 4.38, 24.78], [3.05, 2.82, 24.62], [9.64, 6.53, 24.95], [3.61, 4.97, 25.01], [5.11, 2.55, 25.11], [5.38, 6.41, 25.29], [2.98, 0.84, 25.6], [7.79, 2.36, 26.21], [6.5, 4.63, 26.11], [3.5, 6.99, 26.41], [6.69, 3.14, 48.22], [4.33, 4.63, 47.53], [7.22, 0.49, 47.49], [4.09, 7.06, 48.7], [2.76, 3.05, 45.93], [2.46, 0.16, 46.19], [7.91, 4.21, 45.95], [7.69, 7.03, 45.92], [3.97, 6.96, 43.71], [6.66, 0.33, 43.72], [4.03, 4.12, 43.67], [6.66, 3.14, 43.66], [7.88, 6.99, 41.44], [7.88, 4.2, 41.39], [2.81, 0.26, 41.43], [2.75, 3.1, 41.39], [6.6, 3.1, 39.16], [4.03, 4.19, 39.16], [6.66, 0.26, 39.11], [4.03, 6.99, 39.1], [2.81, 3.14, 36.89], [2.81, 0.34, 36.83], [7.89, 4.12, 36.87], [7.82, 6.96, 36.83], [3.97, 6.96, 34.6], [6.66, 0.33, 34.6], [4.03, 4.12, 34.55], [6.66, 3.14, 34.54], [7.88, 6.99, 32.33], [7.88, 4.2, 32.27], [2.81, 0.26, 32.31], [2.75, 3.1, 32.27], [6.57, 3.08, 30.03], [4.05, 4.26, 30.15], [6.69, 0.26, 30.0], [4.07, 7.02, 29.98], [2.97, 3.44, 27.77], [3.18, 0.79, 28.25], [7.97, 3.88, 27.78], [7.89, 6.84, 27.75]], "relaxed_positions_A": [[3.55, 3.01, 7.3], [8.06, 5.27, 7.56], [5.99, 7.61, 7.87], [1.35, 1.55, 7.89], [1.57, 3.66, 8.34], [9.6, 7.42, 8.47], [3.41, 5.2, 8.37], [4.97, 3.54, 8.83], [4.04, 7.31, 8.98], [5.76, 5.55, 9.19], [7.2, 3.18, 9.12], [7.6, 6.91, 9.21], [5.39, 1.49, 9.58], [3.03, 2.95, 9.91], [8.95, 5.17, 9.98], [3.29, 0.2, 10.41], [0.93, 1.13, 10.5], [5.36, 3.68, 10.99], [3.67, 6.12, 11.01], [8.9, 7.48, 11.13], [6.76, 1.97, 11.48], [7.04, 5.76, 11.65], [8.6, 3.32, 11.69], [2.61, 1.8, 11.9], [9.2, 5.49, 12.22], [3.21, 3.95, 12.4], [4.8, 1.48, 12.51], [5.08, 5.28, 12.64], [5.33, 7.52, 12.96], [0.53, 1.19, 13.07], [6.51, 3.55, 13.17], [3.23, 6.2, 13.61], [8.61, 7.13, 13.7], [2.89, 2.06, 14.14], [8.87, 4.43, 14.25], [6.51, 5.81, 14.36], [4.32, 0.35, 14.67], [4.6, 4.14, 14.79], [6.17, 1.67, 14.89], [0.16, 0.14, 15.07], [6.79, 3.81, 15.42], [0.78, 2.27, 15.6], [4.8, 7.52, 15.7], [2.63, 3.6, 15.82], [2.89, 5.85, 16.13], [8.23, 7.24, 16.24], [4.06, 1.88, 16.35], [8.49, 4.54, 16.79], [6.17, 5.46, 16.88], [0.45, 0.4, 17.32], [6.43, 2.76, 17.42], [4.06, 4.14, 17.53], [4.32, 6.4, 17.84], [2.16, 2.48, 17.96], [3.72, 0.01, 18.07], [7.87, 6.19, 18.24], [4.35, 2.14, 18.6], [6.05, 0.61, 18.77], [2.35, 5.86, 18.88], [7.9, 1.93, 19.0], [8.15, 4.19, 19.31], [5.79, 5.57, 19.42], [1.62, 0.22, 19.52], [6.05, 2.87, 19.96], [3.72, 3.8, 20.05], [8.15, 6.45, 20.49], [3.98, 1.09, 20.6], [1.59, 2.48, 20.74], [1.87, 4.73, 21.02], [7.42, 0.78, 21.18], [3.72, 6.05, 21.26], [5.43, 4.52, 21.42], [1.9, 0.49, 21.78], [6.03, 6.67, 21.94], [7.63, 4.2, 22.06], [5.44, 0.26, 22.2], [5.72, 2.5, 22.46], [3.29, 3.87, 22.59], [9.29, 6.22, 22.74], [3.58, 1.19, 23.1], [1.23, 2.12, 23.4], [5.72, 4.83, 23.64], [3.9, 7.15, 23.73], [6.82, 0.78, 24.01], [7.04, 3.09, 24.28], [7.4, 6.84, 24.34], [8.9, 4.39, 24.74], [3.03, 2.81, 24.62], [9.65, 6.52, 24.95], [3.6, 4.97, 24.98], [5.09, 2.55, 25.06], [5.38, 6.39, 25.28], [2.99, 0.82, 25.56], [7.83, 2.38, 26.18], [6.51, 4.62, 26.06], [3.51, 6.98, 26.38], [6.66, 3.13, 48.23], [4.31, 4.62, 47.54], [7.19, 0.47, 47.51], [4.07, 7.05, 48.71], [2.74, 3.03, 45.94], [2.44, 0.15, 46.21], [7.89, 4.19, 45.96], [7.67, 7.01, 45.93], [3.95, 6.95, 43.72], [6.64, 0.32, 43.73], [4.01, 4.11, 43.68], [6.63, 3.12, 43.67], [7.86, 6.98, 41.45], [7.86, 4.18, 41.4], [2.79, 0.25, 41.44], [2.72, 3.09, 41.4], [6.58, 3.09, 39.17], [4.0, 4.18, 39.17], [6.64, 0.25, 39.12], [4.0, 6.98, 39.11], [2.78, 3.12, 36.9], [2.78, 0.32, 36.84], [7.86, 4.11, 36.88], [7.8, 6.95, 36.84], [3.95, 6.95, 34.61], [6.64, 0.32, 34.62], [4.01, 4.11, 34.57], [6.63, 3.12, 34.55], [7.86, 6.98, 32.34], [7.86, 4.18, 32.28], [2.79, 0.25, 32.33], [2.72, 3.09, 32.28], [6.59, 3.06, 30.03], [4.05, 4.2, 30.17], [6.66, 0.24, 30.01], [4.02, 6.96, 30.02], [2.98, 3.38, 27.77], [3.08, 0.73, 28.29], [8.0, 3.91, 27.78], [7.87, 6.86, 27.73]], "largest_force_eV_per_A": 0.014}, "notes_on_the_results": {"warnings": ["YF₃'s bare levels, and so the dipole, are those of its partly filled plane, and may be far from a real surface's. So may the line-up, where the crystals hardly bond.", "The crystals have begun to react or mix, and the values include that. These atoms have lost at least half of their shortest bonds to their own crystal, and are bonded to the other: 1 F of YF₃ (from Y to In)."]}, "run_times": ["structure search with the learned potential PET-MAD and D3 (136 atoms): 419 s on 16 vCPUs (AMD EPYC).", "r²SCAN+rVV10 potentials and edges of a bulk crystal in our DFT code, 2 runs (8 to 16 atoms): 5 to 6 s each on 16 vCPUs (AMD EPYC).", "HSE06 band edges of a bulk crystal in our DFT code, 2 runs (8 to 16 atoms): 9 to 16 s each on 16 vCPUs (AMD EPYC, Intel Xeon).", "r²SCAN+rVV10 relaxation of a slab in our DFT code, 3 runs (40 to 136 atoms): 37 to 351 s each on 16 vCPUs (AMD EPYC).", "r²SCAN+rVV10 single point of a slab in our DFT code, 3 runs (40 to 136 atoms): 51 to 243 s each on 16 vCPUs (AMD EPYC)."]}